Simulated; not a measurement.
{"formula": "LuCrO4Cl", "space_group": "C2/m", "property": "orbital make-up of the electronic states", "method": {"name": "r²SCAN, with Löwdin's projections of the states", "program": "our DFT code", "known_error": "In our tests on 61 crystals, our DFT code and VASP agreed within 0.05 eV on a centre and 1 point on a share nine times in ten, but another choice of orbitals often changes a share by 10 to 60% of itself, and typically moves a centre by 0.1 eV, or by 0.3 for an early metal's d and 0.7 for a metal's p."}, "notes": ["Our DFT code projects the states on free atoms' orbitals, made orthogonal by Löwdin's method, and our own script averages over energy, so counts and shares are approximate.", "A shell's centre is the mean energy of the middle 80% of its filled states, over all its element's atoms, and its marks are the means around their 10% and 90% points. Its count includes its share of the bonds, so a formally empty shell has one too.", "What a shell has below the lowest energy that is counted, as in the 2s bands of N, O and F, is left out, so its count can be short.", "Energies are from the valence-band top, and states are counted down to −12 eV. A shell may have gaps between its marks, so its centre is a mean and needn't be a level. Weight in a distant band can pull a mark far out, and the centre too.", "The shares of the highest filled and the lowest empty state are means over any states that are degenerate with them. Those within 0.3 eV can differ, since a flatter band nearby can outweigh that state.", "The rest of the states lies in shells that aren't named, such as most elements' outer s, or in no orbital, as between the atoms. Most metals' empty p shells aren't projected on, so their neighbours' counts and shares take in part of that weight.", "The d shell of Lu is wide enough to take in part of the neighbours' states, so its weight in the filled states can be too high.", "r²SCAN puts Lu's filled 4f levels too high, so their centre is too shallow.", "These states are calculated without spin–orbit coupling, which would split Lu 4f.", "The remaining notes are on the crystal's structure and ground state.", "The gap in r²SCAN is typically 20 to 30% too narrow, by our tests."], "structure": {"cell": {"a": 9.771, "b": 6.995, "c": 6.527, "beta": 105.61}, "sites": [["Lu", "4i", 0.2238, 0, 0.1131], ["Cr", "4i", 0.3613, 0, 0.7306], ["Cl", "4i", 0.0145, 0, 0.7614], ["O", "4i", 0.2871, 0, 0.4784], ["O", "4i", 0.4678, 0, 0.2265], ["O", "8j", 0.1913, 0.3147, 0.1482]], "relaxed_in": "r²SCAN", "starting_structure": "a guess, made by putting other elements into a known structure and scaling its cell"}, "values": {"filled_shells": {"Lu 5d": {"electrons_per_atom": 1.1, "centre_eV": -3.49, "lower_mark_eV": -5.4, "upper_mark_eV": -1.2}, "Lu 4f": {"electrons_per_atom": 14.0, "centre_eV": -2.89, "lower_mark_eV": -3.2, "upper_mark_eV": -2.5}, "Cr 3d": {"electrons_per_atom": 3.9, "centre_eV": -4.9, "lower_mark_eV": -5.7, "upper_mark_eV": -3.4}, "Cl 3p": {"electrons_per_atom": 5.4, "centre_eV": -1.3, "lower_mark_eV": -3.0, "upper_mark_eV": -0.4}, "O 2p": {"electrons_per_atom": 4.7, "centre_eV": -3.37, "lower_mark_eV": -5.4, "upper_mark_eV": -1.4}}, "shares_within_0.3_eV_of_the_valence_band_top_percent": {"Cl 3p": 91, "Lu 5d": 4, "O 2p": 2, "Lu 4f": 1, "the rest": 2}, "shares_within_0.3_eV_of_the_conduction_band_bottom_percent": {"Cr 3d": 54, "O 2p": 34, "Lu 5d": 5, "Cl 3p": 1, "the rest": 5}, "shares_of_the_highest_filled_state_percent": {"Cl 3p": 92, "Lu 5d": 4, "O 2p": 2, "Lu 4f": 1, "the rest": 1}, "shares_of_the_lowest_empty_state_percent": {"Cr 3d": 51, "O 2p": 28, "Lu 5d": 11, "Cl 3p": 6, "the rest": 3}}, "ground_state": {"method": "r²SCAN", "program": "our DFT code", "energy_above_hull_meV_per_atom": 0, "magnetic_order": "none"}, "run_times": {"this_property": ["Our DFT code, r²SCAN single point with density of states (14 atoms, 100 k-points, 900-point k-mesh for the density of states): 53 s on 16 vCPUs (Intel Xeon)."]}}